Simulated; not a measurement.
{"material": "Fm-3m LaH₂(110) on I4/mmm Tb₂O₂Te(103)", "family": "metals on semiconductors and insulators", "design": {"substrate": "Tb2O2Te", "film": "LaH2", "fit": 1}, "method": "One abrupt interface between two stoichiometric slabs in vacuum, at 0 K, with the film strained to the substrate. Indices are on the axes of each space group's standard setting. Each crystal was relaxed beforehand in r²SCAN+rVV10 in VASP. The learned potential PET-MAD ranked its faces and endings, and with D3 chose the arrangement, and but for magnetic metals and some other magnets set the film's thinning and inner displacements and each slab's far face, which DFT holds as they are. r²SCAN+rVV10 in our DFT code (PAW, 480 eV, dipole correction) relaxed up to 6 Å on each side of the interface, and the same atoms of each slab alone, for up to three pairs of endings. The values are those of the pair with the highest work of separation less the cost of its two cuts, which is the potential's less what the bare slabs gain in DFT. Band edges are those of the unstrained bulk crystals in HSE06, plus any spin–orbit shift from r²SCAN in VASP, lined up by the atoms' potentials in each slab's middle, and followed to the interface along any field there.", "check_against_measurements": {"summary": "The barriers were compared with published measurements on 249 pairs, whatever face was measured and with a pair's two barriers related by its measured gap, and were 0.45 eV off for electrons and 0.53 for holes (root mean square), with the largest misses on wide gaps. Their differences between two substrates under one metal beat predicting none, though for electrons only narrowly without the gaps of over 5 eV, but those between two metals on one substrate didn't: they were 0.44 eV off against 0.38, though 70% of those measured at 0.2 eV or more had the right sign. The works were compared with those of 62 pairs, mostly from liquid drops on ceramics or glass and then raised by 28% (the median by which the solid metals' calculated surface energies exceed their liquids' measured surface tensions), and were 0.76 J/m² too high on average, most of all on nitrides, SiC and diamond, and their differences were worse than predicting none (1.04 against 0.54 J/m²). The dipole is unchecked. Where two metals' barriers were calculated to differ by 0.65 eV or more, the measured difference was typically a third of that, so a ranking of metals is the calculation's, and may not hold in real contacts. The 25 electron barriers that were calculated at 0.6 eV or less, with 1.5 eV or more for holes, were 0.5 eV too low on average. About a fifth of the library was added after this comparison: most of its magnets, ordered alloys and semimetals, every crystal of over 24 atoms, and those with Pr, Nd or a noble gas. Eleven electron barriers with those metals, seven of them Cr's, were then 0.77 eV off, or 0.43 without Cr on BN, which was 2.2 eV too low. Three more were stopped unfinished.", "properties": {"electron barrier": {"bar": "missed, with an error in a change of substrate of 0.63 eV, against a bar of 0.40 and 1.31 for predicting no change", "least_change_taken_as_resolved": "0.65 eV"}, "hole barrier": {"bar": "missed, with an error in a change of substrate of 0.80 eV, against a bar of 0.40 and 1.71 for predicting no change", "least_change_taken_as_resolved": "0.8 eV"}}, "failed": {"a barrier's change between two metals on one substrate": "an error of 0.44 eV, against a bar of 0.40 and 0.38 for predicting no change", "work of separation": "an error in a change of 1.04 J/m², against a bar of 0.45 and 0.54 for predicting no change"}}, "known_limit": "Against measurements of liquid metals on crystals with a gap, this method's works of separation did worse than predicting no change. They are those of ideal, clean faces, and can be many times the measured ones, above all on diamond, SiC and nitrides. Where our DFT code holds a lanthanide's 4f shell in the core, it uses pslibrary's PAW files with an added f projector. That projector was set by agreement with VASP, so a repeat in VASP isn't wholly independent.", "warnings": ["The 4f electrons of Tb are held in the core, as for a trivalent atom, by pslibrary's PAW files with an added f projector that was set by agreement with VASP.", "Nothing tests how far the two crystals would react in time, or whether this interface could be grown. Other faces, endings or oxygen contents can give very different values."], "caution": "Some of these results are doubtful; see the notes after them.", "substrate": {"formula": "Tb2O2Te", "space_group": "I4/mmm", "lattice_lengths_A": [3.917, 3.917, 12.436], "face": "(103)", "cells_in_the_ending": 1, "outer_planes_before_relaxing": "O, Tb₂Te at 0.7 Å, O at 1.4 Å, O at 2.8 Å", "on_the_relaxed_bare_face": "each element's outermost atom lies at a depth of 0.0 Å for O, 0.7 Å for Te and 0.7 Å for Tb", "hse06_gap_eV": 1.76, "r2scan_rvv10_gap_without_spin_orbit_coupling_eV": 1.54, "spin_orbit_coupling_included": true, "bare_ionisation_energy_eV": 4.53, "bare_electron_affinity_eV": 2.77}, "film": {"formula": "LaH2", "space_group": "Fm-3m", "lattice_lengths_A": [5.651, 5.651, 5.651], "face": "(110)", "cells_in_the_ending": 1, "outer_planes_before_relaxing": "LaH₂, LaH₂ at 2.0 Å", "on_the_relaxed_bare_face": "each element's outermost atom lies at a depth of 0.0 Å for H and 0.2 Å for La", "note": "The lattice lengths are the unstrained crystal's, and the bare levels the strained film's.", "bare_work_function_eV": 1.74}, "fit": "3 cells of LaH₂(110) on 2 of Tb₂O₂Te(103), with [1-10] along [010], in 67.0 Å² and 134 atoms; the film is strained by +0.9% and −2.0% in the plane and +0.0% along its normal", "values": {"electron_barrier_eV": 0.1, "hole_barrier_eV": 1.67, "work_of_separation_J_per_m2": 0.92, "shortest_distance_across_A": 2.31, "interface_dipole_eV": -1.13}, "standard_errors": {"electron_barrier_eV": 0.2, "hole_barrier_eV": 0.2, "interface_dipole_eV": 0.2}, "definitions": {"electron_barrier_eV": "The substrate's conduction edge less the Fermi level.", "hole_barrier_eV": "The Fermi level less the substrate's valence edge.", "work_of_separation_J_per_m2": "The energy to part the interface into two relaxed slabs, with the film still strained.", "shortest_distance_across_A": "The shortest distance between an atom of the substrate and one of the film.", "interface_dipole_eV": "How far joining raises the film's levels against the substrate's, from where a common vacuum level puts them.", "standard_errors": "Rough allowances for tied endings, a field in a slab, charge in r²SCAN's bands or a semimetal's gap on the k-mesh. They aren't statistical, and leave out the method's own error."}, "search": ["the learned potential PET-MAD, with D3's dispersion, relaxed 32 placings, and has a work of separation of 1.12 J/m² for this one", "Tb₂O₂Te ends, before relaxing and in one cell of its face, in O, Tb₂Te at 0.7 Å, O at 1.4 Å, O at 2.8 Å", "LaH₂ ends, before relaxing and in one cell of its face, in LaH₂, LaH₂ at 2.0 Å", "the potential has no spin, and was given Y in place of Tb"], "other_endings": [], "bonding": "shortest distance across 2.31 Å (H–Tb, the film's atom first); contacts within 1.17 times their covalent radii and 0.7 Å of both atoms' shortest: H–Tb 3.0 per nm² at 2.31–2.37 Å, La–O 1.5 per nm² at 2.36 Å, La–Te 4.5 per nm² at 3.36–3.50 Å, La–Tb 1.5 per nm² at 3.87 Å", "structure": {"cell_A": [[3.917, 0.0, 0.0], [0.0, 17.11, 0.0], [0.0, 0.0, 48.0]], "symbols": "O Tb Te Tb O O Tb Te Tb O O Tb Te Tb O O Tb Te Tb O O Tb Te Tb O O Tb Te Tb O O Tb Te Tb O O Tb Te Tb O O Tb Te Tb O O Tb Te Tb O O Tb Te Tb O O Tb Te Tb O O Tb Te Tb O O Tb Te Tb O O Tb Te Tb O O Tb Te Tb O La H H La H H La H H La H H La H H La H H La H H La H H La H H La H H La H H La H H La H H La H H La H H La H H La H H La H H", "substrate_atoms": 80, "positions_from_the_learned_potential_A": [[1.96, 6.6, 7.22], [1.96, 4.49, 7.99], [3.91, 1.76, 7.87], [3.91, 7.38, 7.93], [3.92, 5.3, 8.65], [1.96, 4.02, 10.11], [1.96, 1.84, 10.66], [1.96, 7.6, 10.7], [3.92, 4.77, 10.85], [3.92, 2.64, 11.45], [1.96, 1.29, 12.84], [3.92, 7.7, 13.51], [1.96, 4.9, 13.55], [0.0, 2.09, 13.6], [1.96, 8.5, 14.27], [0.0, 7.16, 15.69], [3.92, 5.01, 16.36], [1.96, 2.21, 16.4], [1.96, 7.95, 16.44], [1.96, 5.81, 17.11], [0.0, 4.47, 18.54], [3.92, 2.32, 19.21], [0.0, 8.07, 19.25], [1.96, 5.26, 19.29], [1.96, 3.12, 19.96], [0.0, 1.78, 21.38], [1.96, 8.19, 22.05], [-0.0, 5.38, 22.1], [1.96, 2.57, 22.14], [1.96, 0.43, 22.81], [1.96, 7.69, 24.22], [1.96, 5.56, 24.76], [3.91, 2.61, 24.9], [0.0, 8.46, 24.97], [0.0, 6.3, 25.52], [1.96, 4.98, 26.93], [1.96, 2.9, 27.48], [0.01, 17.08, 28.04], [0.0, 5.7, 27.65], [0.0, 3.55, 28.21], [0.0, 15.15, 7.22], [3.92, 13.04, 7.99], [1.95, 10.31, 7.87], [1.96, 15.93, 7.93], [1.96, 13.85, 8.65], [3.92, 12.57, 10.11], [3.92, 10.4, 10.66], [0.0, 16.16, 10.7], [1.96, 13.33, 10.85], [1.96, 11.2, 11.45], [0.0, 9.85, 12.84], [1.96, 16.26, 13.51], [0.0, 13.45, 13.55], [1.96, 10.64, 13.6], [-0.0, 17.06, 14.27], [1.96, 15.71, 15.69], [1.96, 13.57, 16.36], [0.0, 10.76, 16.4], [0.0, 16.51, 16.44], [-0.0, 14.37, 17.11], [1.96, 13.02, 18.54], [1.96, 10.88, 19.21], [1.96, 16.63, 19.25], [0.0, 13.82, 19.29], [-0.0, 11.68, 19.96], [1.96, 10.33, 21.38], [3.92, 16.74, 22.05], [1.96, 13.94, 22.1], [0.0, 11.13, 22.14], [-0.0, 8.99, 22.81], [0.0, 16.18, 24.24], [0.0, 14.04, 24.86], [1.95, 11.24, 25.05], [1.96, 16.99, 24.93], [1.96, 14.86, 25.64], [0.0, 13.53, 27.1], [0.0, 11.4, 27.81], [1.96, 8.5, 27.88], [1.96, 14.36, 27.73], [1.96, 12.24, 28.56], [0.01, 3.73, 40.53], [1.97, 2.38, 40.78], [1.96, 5.07, 40.78], [1.96, 6.58, 38.79], [0.0, 5.16, 38.74], [3.92, 2.29, 38.74], [0.01, 3.73, 36.74], [1.96, 2.27, 36.75], [1.96, 5.18, 36.75], [1.96, 6.54, 34.72], [0.0, 5.1, 34.7], [3.92, 2.37, 34.67], [0.0, 3.73, 32.65], [1.96, 2.25, 32.65], [1.96, 5.2, 32.57], [1.96, 6.93, 30.82], [0.0, 5.85, 29.93], [0.0, 2.11, 30.9], [0.01, 15.14, 40.53], [1.97, 13.79, 40.78], [1.96, 16.47, 40.78], [1.96, 0.87, 38.79], [0.0, 16.57, 38.74], [3.92, 13.7, 38.74], [0.01, 15.13, 36.74], [1.96, 13.67, 36.75], [1.96, 16.59, 36.75], [1.96, 0.9, 34.74], [0.0, 16.56, 34.74], [0.0, 13.72, 34.8], [0.0, 15.08, 32.77], [1.96, 13.69, 32.79], [1.96, 16.55, 32.72], [1.96, 0.74, 30.73], [0.0, 16.71, 31.17], [3.91, 13.67, 30.67], [0.01, 9.43, 40.53], [1.97, 8.08, 40.78], [1.96, 10.77, 40.78], [1.96, 12.28, 38.79], [0.0, 10.87, 38.74], [3.92, 7.99, 38.74], [0.01, 9.43, 36.74], [1.96, 7.97, 36.75], [1.96, 10.89, 36.75], [1.96, 12.29, 34.79], [0.0, 10.89, 34.85], [3.92, 8.0, 34.78], [0.0, 9.48, 32.88], [1.96, 8.08, 32.83], [1.96, 10.86, 32.82], [1.96, 12.22, 30.9], [3.92, 11.01, 30.16], [0.0, 8.15, 30.99]], "relaxed_positions_A": [[1.96, 6.6, 7.22], [1.96, 4.49, 7.99], [3.91, 1.76, 7.87], [3.91, 7.38, 7.93], [3.92, 5.3, 8.65], [1.96, 4.02, 10.11], [1.96, 1.84, 10.66], [1.96, 7.6, 10.7], [3.92, 4.77, 10.85], [3.92, 2.64, 11.45], [1.96, 1.29, 12.84], [3.92, 7.7, 13.51], [1.96, 4.9, 13.55], [0.0, 2.09, 13.6], [1.96, 8.5, 14.27], [0.0, 7.16, 15.69], [3.92, 5.01, 16.36], [1.96, 2.21, 16.4], [1.96, 7.95, 16.44], [1.96, 5.81, 17.11], [0.0, 4.47, 18.54], [3.92, 2.32, 19.21], [0.0, 8.07, 19.25], [1.96, 5.26, 19.29], [1.96, 3.12, 19.96], [0.0, 1.78, 21.38], [1.96, 8.19, 22.05], [0.0, 5.38, 22.1], [1.96, 2.57, 22.14], [1.96, 0.43, 22.81], [1.96, 7.67, 24.22], [1.96, 5.53, 24.79], [3.92, 2.65, 24.89], [0.0, 8.45, 25.01], [-0.0, 6.29, 25.55], [1.96, 4.96, 26.97], [1.96, 2.86, 27.55], [0.0, 17.1, 27.92], [-0.0, 5.68, 27.72], [-0.0, 3.54, 28.26], [0.0, 15.15, 7.22], [3.92, 13.04, 7.99], [1.95, 10.31, 7.87], [1.96, 15.93, 7.93], [1.96, 13.85, 8.65], [3.92, 12.57, 10.11], [3.92, 10.4, 10.66], [0.0, 16.16, 10.7], [1.96, 13.33, 10.85], [1.96, 11.2, 11.45], [0.0, 9.85, 12.84], [1.96, 16.26, 13.51], [0.0, 13.45, 13.55], [1.96, 10.64, 13.6], [0.0, 17.06, 14.27], [1.96, 15.71, 15.69], [1.96, 13.57, 16.36], [0.0, 10.76, 16.4], [0.0, 16.51, 16.44], [0.0, 14.37, 17.11], [1.96, 13.02, 18.54], [1.96, 10.88, 19.21], [1.96, 16.63, 19.25], [0.0, 13.82, 19.29], [0.0, 11.68, 19.96], [1.96, 10.33, 21.38], [3.92, 16.74, 22.05], [1.96, 13.94, 22.1], [0.0, 11.13, 22.14], [0.0, 8.99, 22.81], [0.0, 16.17, 24.25], [0.0, 14.02, 24.92], [1.96, 11.25, 25.03], [1.96, 16.98, 24.98], [1.96, 14.84, 25.68], [0.0, 13.5, 27.15], [0.0, 11.35, 27.87], [1.96, 8.48, 27.83], [1.96, 14.34, 27.83], [1.96, 12.19, 28.58], [0.01, 3.74, 40.52], [1.96, 2.39, 40.76], [1.96, 5.08, 40.76], [1.96, 6.58, 38.77], [-0.0, 5.17, 38.73], [3.91, 2.3, 38.72], [0.0, 3.73, 36.73], [1.96, 2.27, 36.73], [1.96, 5.19, 36.73], [1.96, 6.54, 34.72], [0.0, 5.09, 34.68], [3.92, 2.38, 34.64], [0.0, 3.7, 32.61], [1.96, 2.23, 32.63], [1.96, 5.21, 32.51], [1.96, 6.99, 30.84], [0.0, 5.79, 30.03], [0.0, 2.06, 30.91], [0.01, 15.14, 40.52], [1.96, 13.8, 40.76], [1.96, 16.48, 40.76], [1.96, 0.88, 38.77], [-0.0, 16.58, 38.73], [3.91, 13.7, 38.72], [0.0, 15.14, 36.73], [1.96, 13.68, 36.73], [1.96, 16.6, 36.73], [1.96, 0.9, 34.74], [0.0, 16.55, 34.73], [0.0, 13.74, 34.79], [0.0, 15.09, 32.73], [1.96, 13.72, 32.81], [1.96, 16.56, 32.74], [1.96, 0.66, 30.74], [0.0, 16.65, 31.09], [3.92, 13.65, 30.65], [0.01, 9.44, 40.52], [1.96, 8.09, 40.76], [1.96, 10.78, 40.76], [1.96, 12.29, 38.77], [-0.0, 10.87, 38.73], [3.91, 8.0, 38.72], [0.0, 9.44, 36.73], [1.96, 7.98, 36.73], [1.96, 10.89, 36.73], [1.96, 12.31, 34.79], [0.0, 10.89, 34.84], [3.92, 8.02, 34.77], [0.0, 9.48, 32.88], [1.96, 8.11, 32.87], [1.96, 10.85, 32.83], [1.96, 12.25, 30.94], [3.92, 10.97, 30.21], [0.0, 8.18, 30.98]], "largest_force_eV_per_A": 0.03}, "notes_on_the_results": {"warnings": ["The Fermi level has reached r²SCAN's own conduction band, whose carriers hold it back, so the barriers are less sure. The edges are read just behind the relaxed atoms."]}, "run_times": ["structure search with the learned potential PET-MAD and D3 (134 atoms): 218 s on 16 vCPUs (AMD EPYC).", "r²SCAN+rVV10 potentials and edges of a bulk crystal in our DFT code (5 atoms): 7 s on 16 vCPUs (AMD EPYC).", "HSE06 band edges of a bulk crystal in our DFT code (5 atoms): 41 s on 16 vCPUs (AMD EPYC).", "r²SCAN+rVV10 relaxation of a slab in our DFT code, 3 runs (54 to 134 atoms): 64 to 495 s each on 16 vCPUs (Intel Xeon).", "r²SCAN+rVV10 single point of a slab in our DFT code, 3 runs (54 to 134 atoms): 35 to 298 s each on 16 vCPUs (Intel Xeon)."]}